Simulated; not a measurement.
{"material": "F-43m AlAs(110) on Pnma Sb₂Se₃(100)", "family": "junctions of semiconductors and insulators", "design": {"substrate": "Sb2Se3", "film": "AlAs", "fit": 1}, "method": "One abrupt interface between two stoichiometric slabs in vacuum, at 0 K, with the film strained to the substrate. Indices are on the axes of each space group's standard setting. Each crystal was relaxed beforehand in r²SCAN+rVV10 in VASP. The learned potential PET-MAD ranked its faces and endings, and with D3 chose the arrangement, and but for magnetic metals and some other magnets set the film's thinning and inner displacements and each slab's far face, which DFT holds as they are. r²SCAN+rVV10 in our DFT code (PAW, 480 eV, dipole correction) relaxed up to 6 Å on each side of the interface, and the same atoms of each slab alone, for up to three pairs of endings. The values are those of the pair with the highest work of separation less the cost of its two cuts, which is the potential's less what the bare slabs gain in DFT. Band edges are those of the unstrained bulk crystals in HSE06, plus any spin–orbit shift from r²SCAN in VASP, lined up by the atoms' potentials in each slab's middle, and followed to the interface along any field there.", "check_against_measurements": {"summary": "The valence offsets were compared with published measurements on 103 pairs, whatever face was measured, and the conduction offsets on 40, many of them derived from measured gaps. They were 0.91 and 0.93 eV off (root mean square). Half of the valence offsets were within 0.38 eV, but 19 missed by over 1 eV, and the worst by 3.9 eV. Sorted afterwards, those with a face that is said to be made neutral by a partly filled plane, or with a warning of a field, did no better than predicting no change, and those with a gap of over 6 eV were about 1.2 eV off. The work and the dipole are unchecked. About a fifth of the library was added after this comparison: most of its magnets, ordered alloys and semimetals, every crystal of over 24 atoms, and those with Pr, Nd or a noble gas.", "properties": {"valence offset": {"bar": "missed, with a mean error in a change of 0.92 eV, against a bar of 0.35 and 1.76 for predicting no change", "least_change_taken_as_resolved": "0.95 eV"}, "conduction offset": {"bar": "missed, with a mean error in a change of 0.70 eV, against a bar of 0.35 and 1.42 for predicting no change", "least_change_taken_as_resolved": "0.95 eV"}}}, "known_limit": "Our DFT code often warns that a k-mesh, which is shifted off Γ, lacks the crystal's symmetry. For 107 bulk crystals with that warning, the HSE06 gaps were within 0.1 eV of VASP's. Its effect on the slabs is untested.", "warnings": ["Nothing tests how far the two crystals would react in time, or whether this interface could be grown. Other faces, endings or oxygen contents can give very different values."], "substrate": {"formula": "Sb2Se3", "space_group": "Pnma", "lattice_lengths_A": [11.993, 3.991, 11.636], "face": "(100)", "cells_in_the_ending": 1, "outer_planes_before_relaxing": "Se, SbSe at 0.9 Å, SbSe at 2.0 Å, SbSe at 3.0 Å", "on_the_relaxed_bare_face": "each element's outermost atom lies at a depth of 0.0 Å for Se and 0.9 Å for Sb", "hse06_gap_eV": 1.34, "r2scan_rvv10_gap_without_spin_orbit_coupling_eV": 1.12, "spin_orbit_coupling_included": true, "bare_ionisation_energy_eV": 5.47, "bare_electron_affinity_eV": 4.13}, "film": {"formula": "AlAs", "space_group": "F-43m", "lattice_lengths_A": [5.667, 5.667, 5.667], "face": "(110)", "cells_in_the_ending": 1, "outer_planes_before_relaxing": "AlAs, AlAs at 2.0 Å", "on_the_relaxed_bare_face": "each element's outermost atom lies at a depth of 0.0 Å for As and 0.7 Å for Al", "note": "The lattice lengths are the unstrained crystal's, and the bare levels the strained film's.", "hse06_gap_eV": 1.98, "r2scan_rvv10_gap_without_spin_orbit_coupling_eV": 1.76, "spin_orbit_coupling_included": true, "bare_ionisation_energy_eV": 5.82, "bare_electron_affinity_eV": 3.84}, "fit": "2 cells of AlAs(110) on 1 of Sb₂Se₃(100), with [1-10] along [010], in 46.4 Å² and 76 atoms; the film is strained by +2.7% and −0.4% in the plane and −0.9% along its normal", "values": {"valence_offset_eV": 0.3, "conduction_offset_eV": 0.93, "work_of_separation_J_per_m2": 0.43, "shortest_distance_across_A": 2.53, "interface_dipole_eV": 0.64, "alignment": "staggered (type II), with the lower conduction edge in Sb₂Se₃ and the higher valence edge in AlAs"}, "standard_errors": {}, "definitions": {"valence_offset_eV": "The film's valence edge less the substrate's.", "conduction_offset_eV": "The film's conduction edge less the substrate's.", "work_of_separation_J_per_m2": "The energy to part the interface into two relaxed slabs, with the film still strained.", "shortest_distance_across_A": "The shortest distance between an atom of the substrate and one of the film.", "interface_dipole_eV": "How far joining raises the film's levels against the substrate's, from where a common vacuum level puts them."}, "search": ["the learned potential PET-MAD, with D3's dispersion, relaxed 32 placings, and has a work of separation of 0.43 J/m² for this one", "Sb₂Se₃ ends, before relaxing and in one cell of its face, in Se, SbSe at 0.9 Å, SbSe at 2.0 Å, SbSe at 3.0 Å", "AlAs ends, before relaxing and in one cell of its face, in AlAs, AlAs at 2.0 Å"], "other_endings": [], "bonding": "shortest distance across 2.53 Å (Al–Se, the film's atom first); contacts within 1.17 times their covalent radii and 0.7 Å of both atoms' shortest: Al–Se 2.2 per nm² at 2.53 Å, As–Sb 2.2 per nm² at 3.01 Å", "structure": {"cell_A": [[3.991, 0.0, 0.0], [0.0, 11.636, 0.0], [0.0, 0.0, 56.0]], "symbols": "Se Sb Se Se Sb Sb Se Se Sb Se Se Sb Se Se Sb Sb Se Se Sb Se Se Sb Se Se Sb Sb Se Se Sb Se Se Sb Se Se Sb Sb Se Se Sb Se Al As Al As Al As Al As Al As Al As Al As Al As Al As Al As Al As Al As Al As Al As Al As Al As Al As Al As", "substrate_atoms": 40, "positions_from_the_learned_potential_A": [[0.99, 2.22, 7.12], [2.99, 0.53, 7.99], [2.99, 5.28, 7.94], [1.0, 10.08, 9.12], [0.99, 4.04, 9.18], [2.99, 7.88, 10.1], [2.99, 1.49, 10.37], [0.99, 6.42, 11.2], [0.99, 11.21, 11.44], [2.99, 9.39, 12.27], [1.0, 3.57, 13.22], [2.99, 5.38, 14.0], [2.99, 0.63, 14.22], [1.0, 7.3, 15.1], [1.0, 2.0, 15.39], [2.99, 9.64, 16.1], [2.99, 4.33, 16.39], [1.0, 11.0, 17.27], [1.0, 6.26, 17.49], [2.99, 8.07, 18.27], [1.0, 2.25, 19.22], [2.99, 0.44, 20.0], [2.99, 5.18, 20.21], [1.0, 10.15, 21.1], [1.0, 3.82, 21.38], [2.99, 7.81, 22.1], [2.99, 1.49, 22.38], [1.0, 6.45, 23.27], [1.0, 11.2, 23.48], [2.99, 9.39, 24.26], [1.04, 3.76, 25.3], [3.06, 5.67, 26.23], [3.04, 0.82, 26.17], [1.05, 7.33, 27.39], [1.04, 2.33, 27.44], [3.04, 10.24, 27.67], [3.04, 4.25, 28.47], [1.04, 10.97, 29.24], [1.04, 6.19, 29.86], [3.04, 7.89, 30.71], [3.05, 0.63, 48.2], [1.05, 5.28, 48.88], [1.06, 3.98, 46.79], [3.05, 2.53, 46.69], [3.05, 1.05, 44.71], [1.05, 5.41, 44.74], [1.05, 3.97, 42.74], [3.05, 2.52, 42.74], [3.04, 1.07, 40.75], [1.05, 5.43, 40.75], [1.05, 3.97, 38.77], [3.05, 2.52, 38.77], [3.05, 1.05, 36.81], [1.05, 5.42, 36.77], [1.05, 3.97, 34.75], [3.05, 2.53, 34.83], [3.04, 0.64, 33.33], [1.05, 5.36, 32.78], [3.05, 6.45, 48.2], [1.05, 11.1, 48.88], [1.06, 9.8, 46.79], [3.05, 8.35, 46.69], [3.05, 6.87, 44.71], [1.05, 11.22, 44.74], [1.05, 9.79, 42.74], [3.05, 8.34, 42.74], [3.04, 6.88, 40.75], [1.05, 11.25, 40.75], [1.05, 9.79, 38.77], [3.05, 8.34, 38.77], [3.05, 6.88, 36.77], [1.05, 11.23, 36.78], [1.05, 9.79, 34.75], [3.05, 8.35, 34.8], [3.04, 6.74, 32.94], [1.05, 11.11, 32.67]], "relaxed_positions_A": [[0.99, 2.22, 7.12], [2.99, 0.53, 7.99], [2.99, 5.28, 7.94], [1.0, 10.08, 9.12], [0.99, 4.04, 9.18], [2.99, 7.88, 10.1], [2.99, 1.49, 10.37], [0.99, 6.42, 11.2], [0.99, 11.21, 11.44], [2.99, 9.39, 12.27], [1.0, 3.57, 13.22], [2.99, 5.38, 14.0], [2.99, 0.63, 14.22], [1.0, 7.3, 15.1], [1.0, 2.0, 15.39], [2.99, 9.64, 16.1], [2.99, 4.33, 16.39], [1.0, 11.0, 17.27], [1.0, 6.26, 17.49], [2.99, 8.07, 18.27], [1.0, 2.25, 19.22], [2.99, 0.44, 20.0], [2.99, 5.18, 20.21], [1.0, 10.15, 21.1], [1.0, 3.82, 21.38], [2.99, 7.81, 22.1], [2.99, 1.49, 22.38], [1.0, 6.45, 23.27], [1.0, 11.2, 23.48], [2.99, 9.39, 24.26], [1.04, 3.74, 25.28], [3.05, 5.66, 26.23], [3.03, 0.79, 26.15], [1.04, 7.33, 27.35], [1.04, 2.32, 27.42], [3.04, 10.24, 27.69], [3.04, 4.23, 28.46], [1.04, 10.99, 29.27], [1.04, 6.21, 29.86], [3.04, 7.89, 30.7], [3.05, 0.63, 48.2], [1.05, 5.28, 48.89], [1.06, 3.98, 46.8], [3.05, 2.53, 46.7], [3.05, 1.05, 44.71], [1.05, 5.41, 44.75], [1.05, 3.97, 42.75], [3.05, 2.52, 42.75], [3.04, 1.07, 40.76], [1.05, 5.43, 40.76], [1.05, 3.97, 38.77], [3.05, 2.52, 38.77], [3.05, 1.06, 36.82], [1.05, 5.42, 36.76], [1.05, 3.97, 34.75], [3.04, 2.53, 34.82], [3.04, 0.64, 33.32], [1.05, 5.37, 32.76], [3.05, 6.45, 48.2], [1.05, 11.1, 48.89], [1.06, 9.8, 46.8], [3.05, 8.35, 46.7], [3.05, 6.87, 44.71], [1.05, 11.22, 44.75], [1.05, 9.79, 42.75], [3.05, 8.34, 42.75], [3.04, 6.88, 40.76], [1.05, 11.25, 40.76], [1.05, 9.79, 38.77], [3.05, 8.34, 38.77], [3.05, 6.88, 36.78], [1.05, 11.24, 36.78], [1.05, 9.8, 34.76], [3.04, 8.37, 34.81], [3.04, 6.76, 32.96], [1.05, 11.1, 32.65]], "largest_force_eV_per_A": 0.062}, "run_times": ["structure search with the learned potential PET-MAD and D3 (76 atoms): 129 s on 16 vCPUs (AMD EPYC).", "r²SCAN+rVV10 potentials and edges of a bulk crystal in our DFT code, 2 runs (2 to 20 atoms): 4 to 27 s each on 16 vCPUs (AMD EPYC).", "HSE06 band edges of a bulk crystal in our DFT code, 2 runs (2 to 20 atoms): 6 to 43 s each on 16 vCPUs (AMD EPYC).", "r²SCAN+rVV10 relaxation of a slab in our DFT code, 3 runs (36 to 76 atoms): 49 to 128 s each on 16 vCPUs (Intel Xeon).", "r²SCAN+rVV10 single point of a slab in our DFT code, 3 runs (36 to 76 atoms): 22 to 155 s each on 16 vCPUs (AMD EPYC, Intel Xeon)."]}